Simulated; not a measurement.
{"series": "Wet etching of Si(SiH₃)₃–Cl by F⁻", "what_changes": "the number of explicit waters", "about": "These values are gathered from the members' own records, and the series may have further members that aren't given here. A pair of members is compared in the methods that have both. The methods disagree on it if two put it in opposite orders, each by more than any stated margin, and it's otherwise too close to tell if one is within that margin. Signs are counted likewise. A percentage is null where the mean size is within the margin. Agreement between methods doesn't show that they're right.", "quantities": [{"quantity": "the free-energy barrier at 25 °C, in kJ/mol, as the largest rise from the separate reactants, their complex or an intermediate", "methods_and_checks": ["Each cluster is a free molecule, whose name gives the bond that breaks after a dash, or as atoms 1 and 2 of its SMILES, and one step's rate isn't a film's etch rate. The functionals' values are def2-TZVPD single points by PySCF 2.15.1, in SMD water unless another continuum is named, on B3LYP-D4's structures, which a learned potential proposed, and with B3LYP-D4's vibrations. Any CCSD(T) is Psi4 1.11's DLPNO, with MP2's correction to the basis limit and ωB97M-V's solvation. The separate reactants are the cluster alone, and the etchant with its waters, each at 1 mol/L but for water, which is pure. Every method's barrier is along the path whose top is the lowest found by ωB97M-V, though it may start from a minimum beside that path, and every method's highest free energy is on that same path, which needn't be the lowest by the other methods. These calculations missed their check against measurements. ωB97M-V's barriers are 13 kJ/mol (17%) off on average for molecules in water, and order 49 of 53 clearly different pairs rightly, but its differences are about as far off as the measured ones are large. Against films' etch rates it's 27 kJ/mol (30%) off for Si, Ge and their compounds, and 44 (54%) too low for metals' oxides. It orders only 24 of 35 clear pairs of films rightly, and wrongly makes nitride faster than silica in dilute HF, and Ge slower than Si in H₂O₂.", {"for": ["no further water molecules", "1 further water molecule"], "about": "The continuum alone hydrates a small ion too weakly, so with few waters the separate reactants lie too high, by tens of kJ/mol where there are none, and the levels above them are too low. The barrier can still be much higher, with so little water to carry a proton or hydrate the group that leaves."}], "members": [{"member": "no further water molecules", "note": "Direct. Its record lists a doubt.", "ωB97M-V": 19.2, "PBE0-D3(BJ)": 24.0, "r²SCAN-D4": 17.2, "LC-ωPBE-D3(BJ)": 25.2, "CCSD(T)": 21.9, "ωB97M-V in C-PCM": 20.1}, {"member": "1 further water molecule", "note": "Associative. Its record lists a doubt.", "ωB97M-V": 22.3, "PBE0-D3(BJ)": 28.1, "r²SCAN-D4": 21.5, "LC-ωPBE-D3(BJ)": 27.9, "CCSD(T)": 26.8, "ωB97M-V in C-PCM": 26.2}, {"member": "2 further water molecules", "note": "Associative. Its record lists a doubt.", "ωB97M-V": 25.1, "PBE0-D3(BJ)": 31.2, "r²SCAN-D4": 27.7, "LC-ωPBE-D3(BJ)": 30.4, "CCSD(T)": 33.2, "ωB97M-V in C-PCM": 28.5}, {"member": "3 further water molecules", "note": "Associative. Its record lists a doubt.", "ωB97M-V": 29.4, "PBE0-D3(BJ)": 35.8, "r²SCAN-D4": 32.7, "LC-ωPBE-D3(BJ)": 34.6, "CCSD(T)": 37.7, "ωB97M-V in C-PCM": 34.8}, {"member": "4 further water molecules", "note": "Associative. Its record lists a doubt.", "ωB97M-V": 44.6, "PBE0-D3(BJ)": 48.7, "r²SCAN-D4": 43.6, "LC-ωPBE-D3(BJ)": 50.1}, {"member": "6 further water molecules", "note": "Associative. Its record lists a doubt.", "ωB97M-V": 41.5, "PBE0-D3(BJ)": 42.2, "r²SCAN-D4": 38.8, "LC-ωPBE-D3(BJ)": 46.8, "ωB97M-V in C-PCM": 37.2}]}, {"quantity": "the path's highest free energy above the separate reactants at 25 °C, in kJ/mol", "methods_and_checks": ["Each cluster is a free molecule, whose name gives the bond that breaks after a dash, or as atoms 1 and 2 of its SMILES, and one step's rate isn't a film's etch rate. The functionals' values are def2-TZVPD single points by PySCF 2.15.1, in SMD water unless another continuum is named, on B3LYP-D4's structures, which a learned potential proposed, and with B3LYP-D4's vibrations. Any CCSD(T) is Psi4 1.11's DLPNO, with MP2's correction to the basis limit and ωB97M-V's solvation. The separate reactants are the cluster alone, and the etchant with its waters, each at 1 mol/L but for water, which is pure. Every method's barrier is along the path whose top is the lowest found by ωB97M-V, though it may start from a minimum beside that path, and every method's highest free energy is on that same path, which needn't be the lowest by the other methods. These calculations missed their check against measurements. ωB97M-V's barriers are 13 kJ/mol (17%) off on average for molecules in water, and order 49 of 53 clearly different pairs rightly, but its differences are about as far off as the measured ones are large. Against films' etch rates it's 27 kJ/mol (30%) off for Si, Ge and their compounds, and 44 (54%) too low for metals' oxides. It orders only 24 of 35 clear pairs of films rightly, and wrongly makes nitride faster than silica in dilute HF, and Ge slower than Si in H₂O₂.", {"for": ["no further water molecules", "1 further water molecule"], "about": "The continuum alone hydrates a small ion too weakly, so with few waters the separate reactants lie too high, by tens of kJ/mol where there are none, and the levels above them are too low. The barrier can still be much higher, with so little water to carry a proton or hydrate the group that leaves."}], "members": [{"member": "no further water molecules", "ωB97M-V": 19.2, "PBE0-D3(BJ)": 24.0, "r²SCAN-D4": 17.2, "LC-ωPBE-D3(BJ)": 25.2, "CCSD(T)": 21.9, "ωB97M-V in C-PCM": 20.1}, {"member": "1 further water molecule", "ωB97M-V": 22.3, "PBE0-D3(BJ)": 28.1, "r²SCAN-D4": 21.5, "LC-ωPBE-D3(BJ)": 27.9, "CCSD(T)": 26.8, "ωB97M-V in C-PCM": 26.2}, {"member": "2 further water molecules", "ωB97M-V": 25.1, "PBE0-D3(BJ)": 31.2, "r²SCAN-D4": 27.7, "LC-ωPBE-D3(BJ)": 30.4, "CCSD(T)": 33.2, "ωB97M-V in C-PCM": 28.5}, {"member": "3 further water molecules", "ωB97M-V": 29.4, "PBE0-D3(BJ)": 35.8, "r²SCAN-D4": 32.7, "LC-ωPBE-D3(BJ)": 34.6, "CCSD(T)": 37.7, "ωB97M-V in C-PCM": 34.8}, {"member": "4 further water molecules", "ωB97M-V": 44.6, "PBE0-D3(BJ)": 48.7, "r²SCAN-D4": 43.6, "LC-ωPBE-D3(BJ)": 50.1}, {"member": "6 further water molecules", "ωB97M-V": 41.5, "PBE0-D3(BJ)": 42.2, "r²SCAN-D4": 38.8, "LC-ωPBE-D3(BJ)": 46.8, "ωB97M-V in C-PCM": 37.2}]}]}